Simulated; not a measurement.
{"subject": "Segregation of P to the Σ7 (321)[-111] symmetric tilt boundary of Mo (bcc)", "series": ["Guests at the Σ7 (321)[-111] symmetric tilt boundary of Mo (bcc), in which the guest changes", "P at the grain boundaries of Mo (bcc), in which the boundary changes", "P at the Σ7 (321)[-111] symmetric tilt boundary of bcc metals, in which the host changes"], "method": "Plane-wave PAW r²SCAN in our DFT code, at a cutoff of 450 eV, with no spin–orbit coupling, zero-point energy or entropy. The periodic cell has 150 sites and one guest for every 0.93 nm² of the boundary, 9.3 Å from its images. Its size is fixed, and its second boundary, whose atoms are held, is 12.9 Å away. The learned potential PET-MAD proposed forms at the boundary from 66 starts. r²SCAN relaxed 7 of those forms, mostly the likeliest to be lowest. The perfect crystal, in a cell of 128 sites, was searched likewise. The starts had the guest both on sites and in holes, and an atom that it replaces goes to the perfect crystal. A guest beside a vacancy wasn't tried, and a large one may lie lower there. Relaxations ran to 0.015 eV/Å, looser than the program's default, on 4 k-points with a Gaussian smearing of 0.25 eV. Each energy is a single point on 26 k-points, at a smearing of 0.15 eV, with a search for lower electronic states, extrapolated to no smearing. In those the program solves a few k-points and interpolates to the rest, which isn't its default, and the search's trials take a coarser mesh. The other cells' meshes are about as dense. The other methods are such single points on r²SCAN's lowest structures, scaled to their own volume of Mo: PBEsol (300 eV, lengths × 0.9932) and RPBE (300 eV, lengths × 1.008). Neighbours are an element's atoms up to 1.25 times as far as its nearest. A segregation energy is a form's energy less that of the guest's lowest form in the perfect crystal, so a negative one means that the boundary binds it. Whether the guest would dissolve or precipitate isn't tested.", "known_errors": "In our tests on 14 cases in metals, twice the area moved the lowest segregation energy by 0.04 eV on average (6% of the mean size, and at most 0.20 eV), and the change in the work of separation by 0.05 eV on average (5% of the mean size, and at most 0.39 eV). Harder searches on other potentials found a form over 0.05 eV lower, in the bulk or at the boundary, in none of 40 random cases, and on the faces in 1 of 40.", "lab_check": "This sort missed its lab check, of segregation energies in metals. Differences between guests' enthalpies in one metal were off by 0.43 eV, or 139% of their measured size. The median of three of our higher-energy boundaries stood for a polycrystal. Ours is the lowest site's energy at 0 K, while a measurement is made hot, and averages over many sites.", "clean_boundary": {"method": "r²SCAN", "crystal": "bcc", "sigma": 7, "disorientation_deg": 38.21, "energy_J_m2": 1.988, "excess_volume_A": 0.24, "work_of_separation_J_m2": 4.53, "roomiest_hole_radius_A": 2.08, "roomiest_hole_radius_in_the_bulk_A": 1.76, "repeat_in_coincidence_cells": 1, "found_by": "A search of 2,444 trials on interatomic potentials, ranked by the learned PET-MAD, varied the grains' slide, the boundary's number of atoms and its repeat, at the crystal's composition. r²SCAN relaxed the lowest candidates, and this is the lowest of those that ended soundly, or the simplest that ties with it."}, "in_the_perfect_crystal": [{"form": "in place of Mo", "r²SCAN": {"site_without_the_guest": {"neighbours": "14 Mo at a mean 2.91 Å", "Voronoi_volume_A3": 15.6}, "guest_to_neighbours_A": {"Mo": [2.72, 2.72, 2.72, 2.72, 2.72, 2.72, 2.72, 2.72, 3.14, 3.14, 3.14, 3.14, 3.14, 3.14]}, "guest_Voronoi_volume_A3": 15.5, "largest_move_of_the_host_A": 0.01, "guest_Bader_charge_e": -1.04}}], "at_the_boundary": [{"form": "in place of Mo, 0.5 Å from the plane (the tightest site)", "such_places_per_nm2": 5.38, "r²SCAN": {"site_without_the_guest": {"neighbours": "11 Mo at a mean 2.80 Å", "Voronoi_volume_A3": 15.5}, "guest_to_neighbours_A": {"Mo": [2.44, 2.49, 2.52, 2.63, 2.64, 2.65, 2.78, 2.87, 2.94, 3.02]}, "guest_Voronoi_volume_A3": 14.3, "largest_move_of_the_host_A": 0.21, "guest_Bader_charge_e": -1.11, "segregation_energy_eV": -1.67}}, {"form": "interstitial, 0.6 Å from the plane", "such_places_per_nm2": 5.38, "r²SCAN": {"nearest_site_of_the_clean_cell_A": 1.85, "guest_to_neighbours_A": {"Mo": [2.28, 2.36, 2.39, 2.47, 2.51, 2.57, 2.6]}, "guest_Voronoi_volume_A3": 13.4, "largest_move_of_the_host_A": 0.44, "guest_Bader_charge_e": -1.17, "segregation_energy_eV": -1.58}}, {"form": "in place of Mo, 1.8 Å from the plane", "such_places_per_nm2": 5.38, "r²SCAN": {"site_without_the_guest": {"neighbours": "11 Mo at a mean 2.80 Å", "Voronoi_volume_A3": 15.7}, "guest_to_neighbours_A": {"Mo": [2.46, 2.47, 2.62, 2.63, 2.66, 2.67, 2.78, 2.84, 2.93, 3.0, 3.03]}, "guest_Voronoi_volume_A3": 14.6, "largest_move_of_the_host_A": 0.22, "guest_Bader_charge_e": -1.1, "segregation_energy_eV": -1.55}}, {"form": "interstitial, 1.7 Å from the plane", "such_places_per_nm2": 5.38, "r²SCAN": {"nearest_site_of_the_clean_cell_A": 1.4, "guest_to_neighbours_A": {"Mo": [2.3, 2.3, 2.38, 2.46, 2.55, 2.62]}, "guest_Voronoi_volume_A3": 14.0, "largest_move_of_the_host_A": 1.13, "guest_Bader_charge_e": -1.08, "segregation_energy_eV": -0.93}}, {"form": "interstitial, 1.9 Å from the plane", "such_places_per_nm2": 5.38, "r²SCAN": {"nearest_site_of_the_clean_cell_A": 0.98, "guest_to_neighbours_A": {"Mo": [2.23, 2.3, 2.39, 2.6, 2.7, 2.73, 2.79]}, "guest_Voronoi_volume_A3": 13.5, "largest_move_of_the_host_A": 1.31, "guest_Bader_charge_e": -1.05, "segregation_energy_eV": -0.61}}, {"form": "in place of Mo, 0.9 Å from the plane (the roomiest site)", "such_places_per_nm2": 5.38, "r²SCAN": {"site_without_the_guest": {"neighbours": "12 Mo at a mean 2.96 Å", "Voronoi_volume_A3": 18.0}, "guest_off_that_site_A": 0.48, "guest_to_neighbours_A": {"Mo": [2.55, 2.58, 2.58, 2.67, 2.78, 2.8, 2.88, 3.03]}, "guest_Voronoi_volume_A3": 17.3, "largest_move_of_the_host_A": 0.3, "guest_Bader_charge_e": -0.99, "segregation_energy_eV": -0.37}}], "lowest_form": {"segregation_energy_eV": {"r²SCAN": -1.67, "PBEsol": -1.55, "RPBE": -1.52}, "agreement": "The methods agree on the sign. In r²SCAN, PBEsol and RPBE the boundary binds the guest. They span 0.15 eV, or 9% of the largest.", "second_code": "On the same structures and the relaxations' k-points, VASP's r²SCAN differs from our DFT code's by -0.008 eV, or 0.5% of the value."}, "cohesion": {"method": "The cell is parted at the weakest cut that was found for the clean boundary (others may be as weak) by 13 Å of vacuum, with a dipole correction, and relaxed. The change in the work of separation is the guest's energy on the faces less that in its lowest form at the boundary (Rice and Wang's measure), so a positive one strengthens it and a negative one embrittles it. This is ideal brittle parting, with no plasticity, and it matters only as far as the guest gathers there. r²SCAN relaxed 3 of the potential's forms on the faces.", "lab_check": "This sort passed its lab check, of the sign of a guest's effect on cohesion in metals. Most of those measurements are loose, and the size of the change is unchecked.", "with_the_guest_in_its_lowest_form_on_or_just_under_either_face": {"form": "in place of Mo, in the outermost plane of a face", "r²SCAN": {"site_without_the_guest": {"neighbours": "8 Mo at a mean 2.80 Å"}, "guest_to_neighbours_A": {"Mo": [2.51, 2.59, 2.66, 2.67, 2.67, 2.94, 2.98, 3.07]}, "largest_move_of_the_host_A": 0.1, "guest_Bader_charge_e": -1.03, "change_in_work_function_eV": -0.03, "segregation_energy_eV": -2.78}, "change_in_work_of_separation_eV_per_guest": {"r²SCAN": -1.11, "PBEsol": -0.95, "RPBE": -1.04}, "at_this_coverage": {"r²SCAN": {"J_m2": -0.19, "percent_of_the_clean_work": -4.2}}, "agreement": "The methods agree on the sign. In r²SCAN, PBEsol and RPBE it lowers the work of separation of the boundary. They span 0.16 eV, or 14% of the largest."}, "with_the_guest_left_where_that_cut_finds_it": "the same form"}, "structure": {"about": "The lowest form at the boundary, relaxed in r²SCAN, in Å, from the guest outwards. The boundary is normal to z.", "cell": [[7.276, 6.806, 0.0], [-6.367, 6.806, 0.0], [0.0, 0.0, 25.746]], "atoms": "P 0.00 0.00 0.00; Mo -0.98 -0.34 -2.21; Mo -0.93 -0.60 2.23; Mo 0.86 1.89 1.43; Mo 0.84 2.11 -1.33; Mo 0.86 -2.49 0.20; Mo 2.65 -0.02 -0.03; Mo -2.78 -0.06 -0.05; Mo 1.68 -0.34 -2.30; Mo 1.77 -0.59 2.27; Mo -1.87 1.91 1.41; Mo -1.89 2.16 -1.34; Mo -1.85 -2.55 0.31; Mo -0.08 -2.73 -2.95; Mo -0.03 1.38 3.93; Mo -0.08 1.69 -3.87; Mo -0.05 -2.98 3.01; Mo -0.02 4.24 0.32; Mo 3.61 1.93 1.45; Mo -3.68 -0.60 2.30; Mo 3.59 2.15 -1.35; Mo -3.74 -0.31 -2.35; Mo 3.61 -2.55 0.32; Mo 2.66 -2.73 -2.93; Mo 0.82 -0.76 -4.72; Mo -2.81 -2.71 -2.93; Mo 0.87 -1.07 4.75; Mo -0.96 3.82 3.02; Mo -0.96 -4.68 -1.37; Mo 2.70 1.39 3.93; Mo -2.75 1.38 3.91; Mo 2.65 1.70 -3.88; Mo 2.68 -2.99 3.00; Mo 4.43 -0.32 -2.34; Mo 2.70 4.22 0.30; Mo -2.79 1.68 -3.87; Mo -2.78 -2.97 3.03; Mo 4.51 -0.59 2.30; Mo -0.98 4.08 -2.92; Mo -1.90 -0.76 -4.74; Mo 1.76 -4.66 -1.34; Mo -0.94 -4.88 1.42; Mo -4.59 1.92 1.43; Mo 1.77 3.82 3.03; Mo -1.85 -1.07 4.77; Mo 1.74 4.09 -2.92; Mo 5.37 -0.05 -0.04; Mo -5.53 -0.05 -0.04; Mo 3.54 -0.76 -4.72; Mo 3.59 -1.06 4.75; Mo -1.00 -3.17 -5.54; Mo 0.84 -5.11 -3.90; Mo 0.86 3.32 5.59; Mo -0.95 0.87 6.44; Mo -0.99 1.21 -6.39; Mo 1.74 -3.18 -5.53; Mo -0.96 -3.49 5.58; Mo -4.62 -0.76 -4.74; Mo 0.82 3.63 -5.53; Mo 0.86 6.21 2.29; Mo -4.58 -1.06 4.77; Mo -1.90 -5.11 -3.89; Mo 1.73 1.21 -6.40; Mo 1.77 0.87 6.44; Mo 0.88 -5.42 3.92; Mo -1.87 3.32 5.58; Mo 1.78 -3.49 5.57; Mo 5.43 1.39 3.93; Mo -1.91 3.63 -5.53; Mo -6.48 -0.31 -2.35; Mo -0.08 -1.23 -7.25; Mo -3.73 -3.17 -5.53; Mo 3.59 3.32 5.58; Mo -0.04 5.74 4.77; Mo -3.68 0.87 6.44; Mo -0.04 -1.57 7.31; Mo -3.72 1.21 -6.40; Mo -0.08 6.04 -4.74; Mo 2.64 -1.23 -7.25; Mo -2.81 -1.23 -7.26; Mo 4.46 1.21 -6.40; Mo 4.50 0.87 6.45; Mo 2.68 -1.57 7.31; Mo -2.77 -1.57 7.32; Mo -0.09 -5.60 -6.41; Mo -0.06 2.83 8.10; Mo -0.09 3.16 -8.08; Mo -0.04 -5.93 6.44; Mo 0.82 -3.64 -8.08; Mo 0.82 0.72 -8.91; Mo 2.67 2.83 8.10; Mo 0.85 0.35 8.96; Mo -2.78 2.83 8.10; Mo -0.96 5.24 7.31; Mo 0.86 -3.98 8.10; Mo 2.64 3.16 -8.08; Mo -1.91 -3.64 -8.08; Mo 5.37 -1.23 -7.26; Mo -2.82 3.16 -8.08; Mo -1.91 0.72 -8.91; Mo -1.88 0.35 8.96; Mo 1.77 5.24 7.31; Mo -5.54 -1.23 -7.26; Mo -1.87 -3.98 8.10; Mo 3.54 0.72 -8.91; Mo 3.58 0.35 8.96; Mo -0.98 -1.71 -9.82; Mo -4.64 0.73 -8.92; Mo -4.61 0.35 8.96; Mo 1.75 -1.70 -9.82; Mo -0.98 -2.03 9.93; Mo 1.75 -2.03 9.93; Mo -3.71 -1.71 -9.82; Mo -3.71 -2.03 9.93; Mo -0.94 2.36 10.50; Mo -1.00 -6.08 -8.92; Mo 1.79 2.36 10.50; Mo 4.47 -1.71 -9.82; Mo -0.99 2.72 -10.56; Mo 6.31 0.35 8.96; Mo 1.74 2.72 -10.56; Mo 0.84 4.78 9.93; Mo 4.48 -2.03 9.93; Mo 0.84 5.10 -9.82; Mo -0.08 -4.09 -10.56; Mo -3.67 2.36 10.50; Mo -0.03 -4.45 10.50; Mo -0.08 0.23 -11.42; Mo -3.72 2.72 -10.56; Mo -0.10 -0.06 11.53; Mo -2.81 -4.09 -10.56; Mo 4.52 2.36 10.50; Mo 2.65 0.23 -11.42; Mo -2.81 0.23 -11.42; Mo 2.63 -0.06 11.53; Mo -2.83 -0.06 11.53; Mo 5.38 0.23 -11.42; Mo -5.54 0.23 -11.42; Mo 5.35 -0.06 11.53; Mo 0.79 -2.09 -12.52; Mo -5.56 -0.06 11.53; Mo -1.93 -2.09 -12.52; Mo 0.86 2.20 12.82; Mo -1.87 2.20 12.82; Mo 3.52 -2.09 -12.52; Mo -0.11 4.72 -12.52; Mo 3.59 2.20 12.82; Mo -4.66 -2.09 -12.52; Mo -0.96 -4.61 12.82; Mo 1.77 -4.61 12.82"}, "run_times": ["relaxations with the learned potential PET-MAD, which propose the guest's sites, 3 runs (128 to 150 atoms): 106 to 373 s each on 16 vCPUs (AMD EPYC, Intel Xeon).", "r²SCAN relaxation in our DFT code, 16 runs (128 to 151 atoms): 177 to 2,163 s each on 8 vCPUs (AMD EPYC, Intel Xeon).", "r²SCAN single point, with a search for lower electronic states, in our DFT code (128 atoms): 340 s on 16 vCPUs (AMD EPYC).", "r²SCAN single point, with a search for lower electronic states, in our DFT code, 3 runs (128 to 150 atoms): 34 to 58 s each on one H200.", "PBEsol stresses of the perfect crystal, for its lattice, in our DFT code (1 atoms): 5 s on 16 vCPUs (AMD EPYC).", "PBEsol single point, with a search for lower electronic states, in our DFT code, 3 runs (128 to 150 atoms): 22 to 25 s each on one H200.", "PBEsol single point, with a search for lower electronic states, in our DFT code (128 atoms): 144 s on 16 vCPUs (AMD EPYC).", "RPBE stresses of the perfect crystal, for its lattice, in our DFT code (1 atoms): 4 s on 16 vCPUs (AMD EPYC).", "RPBE single point, with a search for lower electronic states, in our DFT code, 3 runs (128 to 150 atoms): 16 to 27 s each on one H200.", "RPBE single point, with a search for lower electronic states, in our DFT code (128 atoms): 100 s on 16 vCPUs (AMD EPYC).", "r²SCAN single point, with a search for lower electronic states, in our DFT code, 8 runs (150 to 151 atoms): 39 to 87 s each on one H100.", "PBEsol single point, with a search for lower electronic states, in our DFT code, 2 runs (150 atoms): 23 to 27 s each on one H100.", "RPBE single point, with a search for lower electronic states, in our DFT code, 2 runs (150 atoms): 22 to 33 s each on one H100.", "r²SCAN relaxation in our DFT code (150 atoms): 15 s on one H200.", "r²SCAN relaxation in our DFT code, 4 runs (150 to 151 atoms): 18 to 20 s each on one H100."]}